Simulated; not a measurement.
{"formula": "Mg3(AsO4)2·8H2O", "space_group": "C2/m", "property": "Bader charges", "method": {"name": "r²SCAN+rVV10, with Bader's analysis of the density", "program": "our DFT code", "known_error": "In our tests on over 100 crystals, our DFT code's and VASP's mean charges of an element differed by 0.01 e in the median, and by about 0.3 e at most, in perchlorates, where our DFT code's match a calculation with all the electrons."}, "notes": ["Sites are numbered by element in the order of the structure's list, and are given only where an element's atoms differ by 0.05 e or more.", "A Bader charge is not an oxidation state: in a salt it's usually smaller, and in an alloy it also counts how the atoms share the space.", "Our own script averages the atoms' charges, and gives any maximum of the density on a bond between two like atoms of a non-metal or metalloid to those atoms.", "The remaining notes are on the crystal's structure and ground state.", "The gap in r²SCAN+rVV10 is typically 20 to 30% too narrow, by our tests."], "structure": {"cell": {"a": 10.208, "b": 13.061, "c": 4.712, "beta": 105.15}, "sites": [["Mg", "2a", 0, 0, 0], ["Mg", "4g", 0, 0.3831, 0], ["H", "8j", 0.0364, 0.2127, 0.2832], ["H", "8j", 0.1257, 0.2966, 0.489], ["H", "8j", 0.1228, 0.0817, 0.6418], ["H", "8j", 0.1872, 0.1308, 0.9525], ["As", "4i", 0.3158, 0, 0.3758], ["O", "4i", 0.149, 0, 0.3802], ["O", "4i", 0.4079, 0, 0.7285], ["O", "8j", 0.0976, 0.2704, 0.2863], ["O", "8j", 0.0987, 0.1142, 0.812], ["O", "8j", 0.1577, 0.3902, 0.7909]], "relaxed_in": "r²SCAN+rVV10", "starting_structure": "a guess, made by putting other elements into another crystal's structure, and relaxing or resizing it with learned potentials"}, "values": {"mean_charges_e": {"Mg": 1.77, "H": 0.64, "As": 2.82, "O": -1.32}, "charges_of_unlike_sites_e": {"O1": -1.34, "O2": -1.38, "O3": -1.3, "O4": -1.32, "O5": -1.3}, "mean_basin_volumes_Å3": {"Mg": 4.6, "H": 1.7, "As": 7.4, "O": 15.5}}, "ground_state": {"method": "r²SCAN+rVV10", "program": "our DFT code", "energy_above_hull_meV_per_atom": 0, "magnetic_order": "none"}, "run_times": {"this_property": ["Our DFT code, r²SCAN+rVV10 single point with Bader charges (37 atoms, 144 k-points): 20 s on 16 vCPUs (Intel Xeon)."]}}